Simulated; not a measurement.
{"material": "P6₃/mmc Dy(10-11) on Fdd2 PdF₄(110)", "family": "metals on semiconductors and insulators", "design": {"substrate": "PdF4", "film": "Dy", "fit": 1}, "method": "Our DFT code. r²SCAN+rVV10 with PAW at 480 eV and a dipole correction, on two stoichiometric slabs that meet at one interface, in vacuum. A metal's slab is about 12 Å thick, and another's about 18 to 22 Å, or less in the densest crystals. The learned potential PET-MAD, with D3, thins the strained film, relaxes each slab's far face, and searches the placings of a few stored endings. It moves a magnetic metal, and some other magnets, only as a whole, and those thin as a usual metal does. For up to three pairs of endings, DFT then relaxes up to 6 Å on each side of the interface, with the rest of the film rigid, and the same atoms of each slab alone. The values are those of the pair with the highest work of separation less the cost of its two cuts, which is the potential's less what the bare slabs gain in DFT. Band edges are the unstrained bulk crystals' in HSE06, plus spin–orbit shifts from r²SCAN in VASP where an element is as heavy as Cu (in a magnet, only with Se, Br, Te or I). They are lined up by the atoms' potentials in each slab's middle, and followed to the interface along any field there. Where a metal's carriers enter r²SCAN's own bands, they are read just behind the relaxed atoms. The crystals were relaxed once beforehand in VASP's r²SCAN+rVV10, and PET-MAD ranked their faces.", "check_against_measurements": {"summary": "The barriers were compared with published measurements on 249 pairs, whatever face was measured and with a pair's two barriers related by its measured gap, and were 0.45 eV off for electrons and 0.53 for holes (root mean square), with the largest misses on wide gaps. Their differences between two substrates under one metal beat predicting none, though for electrons only narrowly without the gaps of over 5 eV, but those between two metals on one substrate didn't: they were 0.44 eV off against 0.38, though 70% of those measured at 0.2 eV or more had the right sign. The works were compared with those of 62 pairs, mostly from liquid drops on ceramics or glass and then raised by 28% (the median by which the solid metals' calculated surface energies exceed their liquids' measured surface tensions), and were 0.76 J/m² too high on average, most of all on nitrides, SiC and diamond, and their differences were worse than predicting none (1.04 against 0.54 J/m²). The dipole is unchecked. Where two metals' barriers were calculated to differ by 0.65 eV or more, the measured difference was typically a third of that, so a ranking of metals is the calculation's, and may not hold in real contacts. The 25 electron barriers that were calculated at 0.6 eV or less, with 1.5 eV or more for holes, were 0.5 eV too low on average. About a fifth of the library was added after this comparison: most of its magnets, ordered alloys and semimetals, every crystal of over 24 atoms, and those with Pr, Nd or a noble gas. Eleven electron barriers with those metals, seven of them Cr's, were then 0.77 eV off, or 0.43 without Cr on BN, which was 2.2 eV too low. Three more were stopped unfinished.", "properties": {"electron barrier": {"bar": "missed, with an error in a change of substrate of 0.63 eV, against a bar of 0.40 and 1.31 for predicting no change", "least_change_taken_as_resolved": "0.65 eV"}, "hole barrier": {"bar": "missed, with an error in a change of substrate of 0.80 eV, against a bar of 0.40 and 1.71 for predicting no change", "least_change_taken_as_resolved": "0.8 eV"}}, "failed": {"a barrier's change between two metals on one substrate": "an error of 0.44 eV, against a bar of 0.40 and 0.38 for predicting no change", "work of separation": "an error in a change of 1.04 J/m², against a bar of 0.45 and 0.54 for predicting no change"}}, "known_limit": "Against measurements of liquid metals on crystals with a gap, this method's works of separation did worse than predicting no change. They are those of ideal, clean faces, and can be many times the measured ones, above all on diamond, SiC and nitrides. Where our DFT code holds a lanthanide's 4f shell in the core, it uses pslibrary's PAW files with an added f projector. That projector was set by agreement with VASP, so a repeat in VASP isn't wholly independent.", "no_result": "In the learned potential PET-MAD the two crystals' atoms mix at once, so the search found no abrupt interface.", "run_times": ["r²SCAN+rVV10 potentials and edges of a bulk crystal in our DFT code (10 atoms): 9 s on 16 vCPUs (AMD EPYC).", "HSE06 band edges of a bulk crystal in our DFT code (10 atoms): 19 s on 16 vCPUs (Intel Xeon)."]}